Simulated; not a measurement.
{"series": "Reactions of Ti(CH3)2Cp2 in the gas: abstraction at C–H", "what_changes": "the other molecule", "about": "These values are gathered from the members' own records, and the series may have further members that aren't given here. A pair of members is compared in the methods that have both. The methods disagree on it if two put it in opposite orders, each by more than any stated margin, and it's otherwise too close to tell if one is within that margin. Signs are counted likewise. A percentage is null where the mean size is within the margin. Agreement between methods doesn't show that they're right.", "quantities": [{"quantity": "the reaction's enthalpy at 298 K, in kJ/mol", "methods_and_checks": ["Single points in def2-TZVPD in PySCF, on ωB97X-D3(BJ) structures (or in a few cases ωB97X-V's) that the learned potential OrbMol-v2 proposed, with harmonic thermal terms. Each is one reaction of free molecules in the gas, which was listed by rule, and the pair may react faster in another way. Against measurements on small molecules, ωB97M-V missed three of our five marks. Its reaction enthalpies are off by 7 kJ/mol on average (8%) in 27 cases with no transition metal, which passed, and by 20 (24%) in 14 with one, which missed. Its 16 rates of abstraction are off threefold on average, which passed. Its 12 other rates are off twentyfold, and their changes between like cases by 106%, which missed. The worst are its only two of transition metals: Ti(NMe2)4 with NH3 is ten million times too slow, for no known reason, and Fe(CO)4 with H2, which changes spin, 20,000 times too fast. Its 20 activation energies are off by 7 kJ/mol (42%), which missed. In that order CCSD(T), which lacks that Ti case, is off by 6%, 16%, elevenfold, eightfold and 21%. Four more cases have no calculated rate. Nearly all the rates are of silanes and germanes, and none is of Mo, W, Ru, Rh or Ir, nor of an exchange between centres, a silylation, an addition to an oxo or a transfer of O."], "members": [{"member": "Ti(CH3)2Cp2 + CH3 → Ti(CH2)(CH3)Cp2 + CH4 (Cp is cyclopentadienyl, C5H5)", "ωB97M-V": -34.1, "PW6B95-D3(BJ)": -39.7, "PBE0-D3(BJ)": -36.2, "r²SCAN-D4": -34.9}, {"member": "Ti(CH3)2Cp2 + Cl → Ti(CH2)(CH3)Cp2 + HCl (Cp is cyclopentadienyl, C5H5)", "note": "Its own record has doubts.", "ωB97M-V": -26.6, "PW6B95-D3(BJ)": -29.2, "PBE0-D3(BJ)": -32.8, "r²SCAN-D4": -43.0}, {"member": "Ti(CH3)2Cp2 + H → Ti(CH2)(CH3)Cp2 + H2 (Cp is cyclopentadienyl, C5H5)", "ωB97M-V": -26.5, "PW6B95-D3(BJ)": -31.5, "PBE0-D3(BJ)": -25.1, "r²SCAN-D4": -43.7}, {"member": "Ti(CH3)2Cp2 + NH2 → Ti(CH2)(CH3)Cp2 + NH3 (Cp is cyclopentadienyl, C5H5)", "ωB97M-V": -42.5, "PW6B95-D3(BJ)": -44.7, "PBE0-D3(BJ)": -44.7, "r²SCAN-D4": -45.1}, {"member": "Ti(CH3)2Cp2 + O → Ti(CH2)(CH3)Cp2 + OH (Cp is cyclopentadienyl, C5H5) (O as a triplet)", "ωB97M-V": -25.1, "PW6B95-D3(BJ)": -26.5, "PBE0-D3(BJ)": -32.7, "r²SCAN-D4": -49.8}, {"member": "Ti(CH3)2Cp2 + OH → Ti(CH2)(CH3)Cp2 + H2O (Cp is cyclopentadienyl, C5H5)", "ωB97M-V": -85.0, "PW6B95-D3(BJ)": -86.9, "PBE0-D3(BJ)": -88.0, "r²SCAN-D4": -93.3}], "agreement": {"margin": 4.0, "all methods": {"on_each_member's_sign": {"agree": 6, "disagree": 0}, "on_each_pair's_order": {"agree": 6, "disagree": 5, "too_close_to_tell": 4}}, "PW6B95-D3(BJ) against ωB97M-V": {"on_each_member's_sign": {"agree": 6, "disagree": 0}, "on_each_pair's_order": {"agree": 12, "disagree": 0, "too_close_to_tell": 3}, "mean_difference": -3.12, "mean_absolute_difference_as_percent_of_the_mean_size": 7.8, "mean_absolute_difference_in_changes_between_members_as_percent_of_their_mean_size": 8.6}, "PBE0-D3(BJ) against ωB97M-V": {"on_each_member's_sign": {"agree": 6, "disagree": 0}, "on_each_pair's_order": {"agree": 10, "disagree": 0, "too_close_to_tell": 5}, "mean_difference": -3.28, "mean_absolute_difference_as_percent_of_the_mean_size": 9.4, "mean_absolute_difference_in_changes_between_members_as_percent_of_their_mean_size": 16.4}, "r²SCAN-D4 against ωB97M-V": {"on_each_member's_sign": {"agree": 6, "disagree": 0}, "on_each_pair's_order": {"agree": 6, "disagree": 4, "too_close_to_tell": 5}, "mean_difference": -11.7, "mean_absolute_difference_as_percent_of_the_mean_size": 29.2, "mean_absolute_difference_in_changes_between_members_as_percent_of_their_mean_size": 48.3}}}, {"quantity": "the enthalpy of the fastest path's highest saddle over the free reactants at 298 K, in kJ/mol", "methods_and_checks": ["Single points in def2-TZVPD in PySCF, on ωB97X-D3(BJ) structures (or in a few cases ωB97X-V's) that the learned potential OrbMol-v2 proposed, with harmonic thermal terms. Each is one reaction of free molecules in the gas, which was listed by rule, and the pair may react faster in another way. Against measurements on small molecules, ωB97M-V missed three of our five marks. Its reaction enthalpies are off by 7 kJ/mol on average (8%) in 27 cases with no transition metal, which passed, and by 20 (24%) in 14 with one, which missed. Its 16 rates of abstraction are off threefold on average, which passed. Its 12 other rates are off twentyfold, and their changes between like cases by 106%, which missed. The worst are its only two of transition metals: Ti(NMe2)4 with NH3 is ten million times too slow, for no known reason, and Fe(CO)4 with H2, which changes spin, 20,000 times too fast. Its 20 activation energies are off by 7 kJ/mol (42%), which missed. In that order CCSD(T), which lacks that Ti case, is off by 6%, 16%, elevenfold, eightfold and 21%. Four more cases have no calculated rate. Nearly all the rates are of silanes and germanes, and none is of Mo, W, Ru, Rh or Ir, nor of an exchange between centres, a silylation, an addition to an oxo or a transfer of O."], "members": [{"member": "Ti(CH3)2Cp2 + CH3 → Ti(CH2)(CH3)Cp2 + CH4 (Cp is cyclopentadienyl, C5H5)", "ωB97M-V": 41.3, "PW6B95-D3(BJ)": 28.9, "PBE0-D3(BJ)": 24.9, "r²SCAN-D4": 21.8}, {"member": "Ti(CH3)2Cp2 + Cl → Ti(CH2)(CH3)Cp2 + HCl (Cp is cyclopentadienyl, C5H5)", "note": "Its own record has doubts.", "ωB97M-V": -53.9, "PW6B95-D3(BJ)": -64.8, "PBE0-D3(BJ)": -75.3, "r²SCAN-D4": -88.9}, {"member": "Ti(CH3)2Cp2 + H → Ti(CH2)(CH3)Cp2 + H2 (Cp is cyclopentadienyl, C5H5)", "ωB97M-V": 20.2, "PW6B95-D3(BJ)": 9.7, "PBE0-D3(BJ)": 5.9, "r²SCAN-D4": -11.6}, {"member": "Ti(CH3)2Cp2 + NH2 → Ti(CH2)(CH3)Cp2 + NH3 (Cp is cyclopentadienyl, C5H5)", "ωB97M-V": 17.5, "PW6B95-D3(BJ)": 7.1, "PBE0-D3(BJ)": -0.1, "r²SCAN-D4": -7.5}, {"member": "Ti(CH3)2Cp2 + O → Ti(CH2)(CH3)Cp2 + OH (Cp is cyclopentadienyl, C5H5) (O as a triplet)", "ωB97M-V": -7.1, "PW6B95-D3(BJ)": -19.0, "PBE0-D3(BJ)": -25.5, "r²SCAN-D4": -47.7}], "agreement": {"margin": 4.0, "all methods": {"on_each_member's_sign": {"agree": 3, "disagree": 2}, "on_each_pair's_order": {"agree": 9, "disagree": 1}}, "PW6B95-D3(BJ) against ωB97M-V": {"on_each_member's_sign": {"agree": 5, "disagree": 0}, "on_each_pair's_order": {"agree": 9, "disagree": 0, "too_close_to_tell": 1}, "mean_difference": -11.2, "mean_absolute_difference_as_percent_of_the_mean_size": 40.1, "mean_absolute_difference_in_changes_between_members_as_percent_of_their_mean_size": 2.5}, "PBE0-D3(BJ) against ωB97M-V": {"on_each_member's_sign": {"agree": 4, "disagree": 0, "too_close_to_tell": 1}, "on_each_pair's_order": {"agree": 9, "disagree": 0, "too_close_to_tell": 1}, "mean_difference": -17.6, "mean_absolute_difference_as_percent_of_the_mean_size": 62.9, "mean_absolute_difference_in_changes_between_members_as_percent_of_their_mean_size": 7.4}, "r²SCAN-D4 against ωB97M-V": {"on_each_member's_sign": {"agree": 3, "disagree": 2}, "on_each_pair's_order": {"agree": 9, "disagree": 0, "too_close_to_tell": 1}, "mean_difference": -30.4, "mean_absolute_difference_as_percent_of_the_mean_size": 108.5, "mean_absolute_difference_in_changes_between_members_as_percent_of_their_mean_size": 24.0}}}]}